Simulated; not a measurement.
{"material": "Cmcm ZrSi₂(010) on P2/c ScTaO₄(110)", "family": "metals on semiconductors and insulators", "design": {"substrate": "ScTaO4", "film": "ZrSi2", "fit": 1}, "method": "One abrupt interface between two stoichiometric slabs in vacuum, at 0 K, with the film strained to the substrate. Indices are on the axes of each space group's standard setting. Each crystal was relaxed beforehand in r²SCAN+rVV10 in VASP. The learned potential PET-MAD ranked its faces and endings, and with D3 chose the arrangement, and but for magnetic metals and some other magnets set the film's thinning and inner displacements and each slab's far face, which DFT holds as they are. r²SCAN+rVV10 in our DFT code (PAW, 480 eV, dipole correction) relaxed up to 6 Å on each side of the interface, and the same atoms of each slab alone, for up to three pairs of endings. The values are those of the pair with the highest work of separation less the cost of its two cuts, which is the potential's less what the bare slabs gain in DFT. That pair's bare film is then compared, by its shape, with a table, made once beforehand, of the substrates that this library's calculations relaxed for the same cut of its face. Here the most like of them lies clearly above the lowest in a cell that tiles this one, of those with no more paired anions. So the film is also started from that lowest slab, strained to fit, and relaxed and run in the same way as the search's. It ends 0.39 J/m² lower, so the work of separation, the film's bare levels and the dipole are that film's. Band edges are those of the unstrained bulk crystals in HSE06, plus any spin–orbit shift, lined up by the atoms' potentials in each slab's middle, and followed to the interface along any field there. The spin–orbit shifts of ScTaO₄ are from r²SCAN in VASP.", "check_against_measurements": {"summary": "The barriers were compared with published measurements on 249 pairs, whatever face was measured and with a pair's two barriers related by its measured gap, and were 0.45 eV off for electrons and 0.53 for holes (root mean square), with the largest misses on wide gaps. Their differences between two substrates under one metal beat predicting none, though for electrons only narrowly without the gaps of over 5 eV, but those between two metals on one substrate didn't: they were 0.44 eV off against 0.38, though 70% of those measured at 0.2 eV or more had the right sign. The works were compared with those of 62 pairs, mostly from liquid drops on ceramics or glass and then raised by 28% (the median by which the solid metals' calculated surface energies exceed their liquids' measured surface tensions), and were 0.76 J/m² too high on average, most of all on nitrides, SiC and diamond, and their differences were worse than predicting none (1.04 against 0.54 J/m²). The dipole is unchecked. Where two metals' barriers were calculated to differ by 0.65 eV or more, the measured difference was typically a third of that, so a ranking of metals is the calculation's, and may not hold in real contacts. The 25 electron barriers that were calculated at 0.6 eV or less, with 1.5 eV or more for holes, were 0.5 eV too low on average. About a fifth of the library was added after this comparison: most of its magnets, ordered alloys and semimetals, every crystal of over 24 atoms, and those with Pr, Nd or a noble gas. Eleven electron barriers with those metals, seven of them Cr's, were then 0.77 eV off, or 0.43 without Cr on BN, which was 2.2 eV too low. Three more were stopped unfinished.", "properties": {"electron barrier": {"bar": "missed, with an error in a change of substrate of 0.63 eV, against a bar of 0.40 and 1.31 for predicting no change", "least_change_taken_as_resolved": "0.65 eV"}, "hole barrier": {"bar": "missed, with an error in a change of substrate of 0.80 eV, against a bar of 0.40 and 1.71 for predicting no change", "least_change_taken_as_resolved": "0.8 eV"}}, "failed": {"a barrier's change between two metals on one substrate": "an error of 0.44 eV, against a bar of 0.40 and 0.38 for predicting no change", "work of separation": "an error in a change of 1.04 J/m², against a bar of 0.45 and 0.54 for predicting no change"}}, "known_limit": "Against measurements of liquid metals on crystals with a gap, this method's works of separation did worse than predicting no change. They are those of ideal, clean faces, and can be many times the measured ones, above all on diamond, SiC and nitrides.", "warnings": ["Nothing tests how far the two crystals would react in time, or whether this interface could be grown. Other faces, endings or oxygen contents can give very different values."], "caution": "Some of these results are doubtful; see the notes after them.", "substrate": {"formula": "ScTaO4", "space_group": "P2/c", "lattice_lengths_A": [4.803, 5.675, 5.108], "face": "(110)", "cells_in_the_ending": 1, "outer_planes_before_relaxing": "ScTaO₂, O₂ at 0.8 Å, O₂ at 2.0 Å, ScTaO₂ at 2.7 Å", "on_the_relaxed_bare_face": "each element's outermost atom lies at a depth of 0.0 Å for O, 0.6 Å for Sc and 0.7 Å for Ta", "hse06_gap_eV": 5.79, "r2scan_rvv10_gap_without_spin_orbit_coupling_eV": 4.66, "spin_orbit_coupling_included": true, "bare_ionisation_energy_eV": 8.08, "bare_electron_affinity_eV": 2.29}, "film": {"formula": "ZrSi2", "space_group": "Cmcm", "lattice_lengths_A": [3.682, 14.811, 3.664], "face": "(010)", "cells_in_the_ending": 1, "outer_planes_before_relaxing": "Zr, Si at 0.8 Å, Si at 2.3 Å", "on_the_relaxed_bare_face": "each element's outermost atom lies at a depth of 0.0 Å for Si and 0.9 Å for Zr", "note": "The lattice lengths are the unstrained crystal's, and the bare levels the strained film's.", "bare_work_function_eV": 4.73}, "fit": "6 cells of ZrSi₂(010) on 2 of ScTaO₄(110), with [101] along [001], in 76.0 Å² and 192 atoms; the film is strained by −1.6% and −4.7% in the plane and +2.9% along its normal", "values": {"electron_barrier_eV": 1.17, "hole_barrier_eV": 4.62, "work_of_separation_J_per_m2": 1.27, "shortest_distance_across_A": 2.1, "interface_dipole_eV": 1.27}, "standard_errors": {}, "definitions": {"electron_barrier_eV": "The substrate's conduction edge less the Fermi level.", "hole_barrier_eV": "The Fermi level less the substrate's valence edge.", "work_of_separation_J_per_m2": "The energy to part the interface into two relaxed slabs, with the film still strained.", "shortest_distance_across_A": "The shortest distance between an atom of the substrate and one of the film.", "interface_dipole_eV": "How far joining raises the film's levels against the substrate's, from where a common vacuum level puts them."}, "search": ["the learned potential PET-MAD, with D3's dispersion, relaxed 30 placings of 3 pairs of endings, and has a work of separation of 1.59 J/m² for this one, against its own bare slabs", "ScTaO₄ ends, before relaxing and in one cell of its face, in ScTaO₂, O₂ at 0.8 Å, O₂ at 2.0 Å, ScTaO₂ at 2.7 Å", "ZrSi₂ ends, before relaxing and in one cell of its face, in Zr, Si at 0.8 Å, Si at 2.3 Å"], "other_endings": ["with ZrSi₂ ending in Si, Zr at 0.8 Å, Si₂ at 2.9 Å, the search's own cells rank 0.62 J/m² behind in the same DFT, and that pair was taken no further", "with ZrSi₂ ending in Si₂, Zr at 2.1 Å, Si at 2.9 Å, the search's own cells rank 0.67 J/m² behind in the same DFT, and that pair was taken no further"], "bonding": "shortest distance across 2.10 Å (Zr–O, the film's atom first); contacts within 1.17 times their covalent radii and 0.7 Å of both atoms' shortest: Zr–O 11.8 per nm² at 2.10–2.71 Å, Si–Ta 1.3 per nm² at 2.62 Å, Zr–Ta 1.3 per nm² at 2.77 Å, Si–Sc 1.3 per nm² at 3.11 Å", "structure": {"cell_A": [[5.108, 0.0, 0.0], [-0.244, 14.868, 0.0], [0.0, 0.0, 46.08]], "symbols": "O O Sc Ta O O O O Ta Sc O O O O Sc Ta O O O O Ta Sc O O O O Sc Ta O O O O Ta Sc O O O O Sc Ta O O O O Sc Ta O O O O Sc Ta O O O O Ta Sc O O O O Sc Ta O O O O Ta Sc O O O O Sc Ta O O O O Ta Sc O O O O Sc Ta O O O O Ta Sc O O O O Sc Ta O O O O Sc Ta O O O O Sc Ta O O O O Ta Sc O O Si Si Zr Si Si Zr Si Si Zr Si Si Zr Si Si Zr Si Si Zr Si Si Zr Si Si Zr Si Si Zr Si Si Zr Si Si Zr Si Si Zr Si Si Zr Si Si Zr Si Si Zr Si Si Zr Si Si Zr Si Si Zr Si Si Zr Si Si Zr Si Si Zr Si Si Zr Si Si Zr Si Si Zr", "substrate_atoms": 120, "positions_from_the_learned_potential_A": [[1.82, 4.35, 6.81], [1.36, 0.9, 6.75], [1.6, 6.35, 7.38], [1.34, 2.64, 7.49], [4.72, 3.02, 7.9], [3.35, 6.92, 8.0], [2.23, 2.36, 9.13], [0.61, 6.03, 9.14], [4.03, 6.92, 9.73], [4.03, 3.19, 9.78], [4.88, 1.21, 9.98], [3.11, 5.03, 10.01], [2.38, 7.32, 10.78], [0.67, 3.72, 10.83], [1.5, 1.68, 11.04], [1.47, 5.41, 11.04], [4.95, 6.38, 11.57], [3.22, 2.67, 11.7], [2.22, 5.33, 12.77], [0.54, 1.63, 12.87], [4.01, 2.62, 13.41], [3.95, 6.33, 13.41], [4.78, 4.33, 13.61], [3.09, 0.71, 13.64], [2.38, 2.98, 14.47], [0.58, 6.79, 14.5], [1.4, 4.8, 14.71], [1.46, 1.08, 14.71], [4.94, 2.07, 15.24], [3.13, 5.8, 15.34], [2.22, 1.0, 16.44], [0.42, 4.73, 16.54], [3.89, 5.72, 17.07], [3.95, 2.0, 17.07], [4.78, 0.0, 17.28], [2.97, 3.81, 17.31], [2.26, 6.08, 18.13], [0.58, 2.46, 18.17], [1.4, 0.46, 18.37], [1.34, 4.18, 18.37], [4.82, 5.17, 18.91], [3.13, 1.47, 19.01], [2.1, 4.11, 20.1], [0.53, 0.48, 20.2], [3.77, 5.2, 20.64], [4.0, 1.45, 20.65], [4.67, 3.21, 20.9], [2.73, 6.97, 20.98], [2.52, 1.84, 21.95], [0.24, 5.5, 22.13], [1.34, 3.49, 21.96], [1.14, 7.26, 22.07], [4.94, 0.99, 22.42], [2.82, 4.78, 22.51], [1.66, 7.27, 23.93], [0.42, 3.12, 23.85], [4.19, 4.49, 23.78], [3.65, 1.22, 23.92], [4.47, 6.16, 24.71], [2.95, 3.23, 24.68], [1.7, 11.78, 6.81], [1.24, 8.33, 6.75], [1.47, 13.79, 7.38], [1.22, 10.07, 7.49], [4.6, 10.46, 7.9], [3.23, 14.35, 8.0], [2.11, 9.79, 9.13], [0.49, 13.47, 9.14], [3.9, 14.36, 9.73], [3.9, 10.63, 9.78], [4.76, 8.65, 9.98], [2.99, 12.46, 10.01], [2.26, 14.76, 10.78], [0.55, 11.15, 10.83], [1.37, 9.12, 11.04], [1.35, 12.84, 11.04], [4.83, 13.82, 11.57], [3.1, 10.11, 11.7], [2.1, 12.76, 12.77], [0.42, 9.06, 12.87], [3.89, 10.05, 13.41], [3.83, 13.77, 13.41], [4.66, 11.77, 13.61], [2.97, 8.15, 13.64], [2.26, 10.41, 14.47], [0.45, 14.23, 14.5], [1.28, 12.23, 14.71], [1.34, 8.51, 14.71], [4.82, 9.5, 15.24], [3.01, 13.23, 15.34], [2.1, 8.43, 16.44], [0.29, 12.16, 16.54], [3.77, 13.15, 17.07], [3.83, 9.43, 17.07], [4.66, 7.44, 17.28], [2.85, 11.25, 17.31], [2.14, 13.52, 18.13], [0.45, 9.89, 18.17], [1.28, 7.9, 18.37], [1.22, 11.61, 18.37], [4.69, 12.6, 18.91], [3.01, 8.9, 19.01], [1.97, 11.53, 20.16], [0.2, 7.75, 20.26], [3.7, 12.55, 20.75], [3.72, 8.9, 20.76], [4.56, 10.55, 21.05], [2.8, 14.43, 21.01], [2.11, 9.18, 21.93], [0.33, 13.05, 21.87], [1.21, 11.14, 22.2], [1.15, 14.74, 22.06], [4.65, 8.27, 22.55], [2.91, 12.11, 22.71], [1.9, 0.21, 23.8], [0.54, 11.77, 24.32], [3.77, 12.1, 24.48], [3.48, 8.08, 24.17], [3.89, 14.11, 24.45], [3.45, 10.06, 24.46], [4.82, 13.38, 39.33], [5.01, 0.99, 39.33], [0.96, 14.62, 37.11], [3.51, 14.62, 36.31], [2.25, 13.38, 34.75], [4.81, 13.38, 33.88], [1.0, 12.14, 31.72], [0.96, 14.62, 31.71], [5.03, 0.99, 29.54], [4.86, 13.38, 28.69], [1.0, 14.69, 27.1], [1.05, 12.11, 26.42], [4.98, 3.46, 39.33], [4.93, 5.94, 39.33], [1.12, 4.71, 37.11], [3.67, 4.71, 36.31], [2.42, 3.47, 34.75], [4.97, 3.47, 33.88], [1.16, 2.23, 31.72], [1.12, 4.71, 31.71], [4.89, 5.93, 29.56], [4.96, 3.45, 28.7], [1.06, 4.7, 27.17], [1.32, 2.37, 26.0], [2.47, 0.99, 39.33], [2.42, 3.47, 39.33], [3.72, 2.23, 37.11], [1.16, 2.23, 36.31], [5.01, 0.99, 34.75], [2.45, 0.99, 33.88], [3.51, 14.62, 31.72], [3.71, 2.23, 31.71], [2.4, 3.48, 29.55], [2.48, 1.03, 28.64], [3.86, 2.16, 27.06], [3.58, 14.53, 26.48], [4.9, 8.42, 39.33], [4.85, 10.9, 39.33], [1.04, 9.66, 37.11], [3.59, 9.66, 36.31], [2.33, 8.43, 34.75], [4.89, 8.43, 33.88], [1.08, 7.19, 31.72], [1.04, 9.66, 31.71], [4.86, 10.89, 29.56], [4.89, 8.38, 28.68], [1.05, 9.6, 27.13], [0.88, 7.1, 26.15], [2.38, 5.94, 39.33], [2.33, 8.42, 39.33], [3.63, 7.18, 37.11], [1.08, 7.18, 36.31], [4.93, 5.95, 34.75], [2.37, 5.95, 33.88], [3.67, 4.71, 31.72], [3.63, 7.19, 31.71], [2.33, 8.42, 29.55], [2.31, 5.96, 28.71], [3.47, 7.25, 27.14], [3.59, 4.71, 26.46], [2.3, 10.9, 39.33], [2.25, 13.38, 39.33], [3.55, 12.14, 37.11], [1.0, 12.14, 36.31], [4.85, 10.9, 34.75], [2.29, 10.9, 33.88], [3.59, 9.66, 31.72], [3.55, 12.14, 31.71], [2.28, 13.41, 29.55], [2.3, 10.92, 28.71], [3.6, 12.14, 27.12], [3.6, 9.72, 26.55]], "relaxed_positions_A": [[1.82, 4.35, 6.81], [1.36, 0.9, 6.75], [1.6, 6.35, 7.38], [1.34, 2.64, 7.49], [4.72, 3.02, 7.9], [3.35, 6.92, 8.0], [2.23, 2.36, 9.13], [0.61, 6.03, 9.14], [4.03, 6.92, 9.73], [4.03, 3.19, 9.78], [4.88, 1.21, 9.98], [3.11, 5.03, 10.01], [2.38, 7.32, 10.78], [0.67, 3.72, 10.83], [1.5, 1.68, 11.04], [1.47, 5.41, 11.04], [4.95, 6.38, 11.57], [3.22, 2.67, 11.7], [2.22, 5.33, 12.77], [0.54, 1.63, 12.87], [4.01, 2.62, 13.41], [3.95, 6.33, 13.41], [4.78, 4.33, 13.61], [3.09, 0.71, 13.64], [2.38, 2.98, 14.47], [0.58, 6.79, 14.5], [1.4, 4.8, 14.71], [1.46, 1.08, 14.71], [4.94, 2.07, 15.24], [3.13, 5.8, 15.34], [2.22, 1.0, 16.44], [0.42, 4.73, 16.54], [3.89, 5.72, 17.07], [3.95, 2.0, 17.07], [4.78, 0.0, 17.28], [2.97, 3.81, 17.31], [2.26, 6.08, 18.13], [0.58, 2.46, 18.17], [1.4, 0.46, 18.37], [1.34, 4.18, 18.37], [4.82, 5.17, 18.91], [3.13, 1.47, 19.01], [2.12, 4.12, 20.08], [0.5, 0.46, 20.16], [3.81, 5.17, 20.7], [3.98, 1.42, 20.68], [4.69, 3.17, 20.87], [2.76, 6.93, 21.01], [2.48, 1.8, 21.94], [0.3, 5.49, 22.14], [1.36, 3.49, 21.96], [1.16, 7.27, 22.09], [4.89, 0.91, 22.41], [2.91, 4.67, 22.52], [1.65, 7.25, 23.95], [0.43, 3.09, 23.78], [4.25, 4.44, 23.88], [3.56, 1.12, 23.91], [4.41, 6.16, 24.77], [2.93, 3.32, 24.79], [1.7, 11.78, 6.81], [1.24, 8.33, 6.75], [1.47, 13.79, 7.38], [1.22, 10.07, 7.49], [4.6, 10.46, 7.9], [3.23, 14.35, 8.0], [2.11, 9.79, 9.13], [0.49, 13.47, 9.14], [3.9, 14.36, 9.73], [3.9, 10.63, 9.78], [4.76, 8.65, 9.98], [2.99, 12.46, 10.01], [2.26, 14.76, 10.78], [0.55, 11.15, 10.83], [1.37, 9.12, 11.04], [1.35, 12.84, 11.04], [4.83, 13.82, 11.57], [3.1, 10.11, 11.7], [2.1, 12.76, 12.77], [0.42, 9.06, 12.87], [3.89, 10.05, 13.41], [3.83, 13.77, 13.41], [4.66, 11.77, 13.61], [2.97, 8.15, 13.64], [2.26, 10.41, 14.47], [0.45, 14.23, 14.5], [1.28, 12.23, 14.71], [1.34, 8.51, 14.71], [4.82, 9.5, 15.24], [3.01, 13.23, 15.34], [2.1, 8.43, 16.44], [0.29, 12.16, 16.54], [3.77, 13.15, 17.07], [3.83, 9.43, 17.07], [4.66, 7.44, 17.28], [2.85, 11.25, 17.31], [2.14, 13.52, 18.13], [0.45, 9.89, 18.17], [1.28, 7.9, 18.37], [1.22, 11.61, 18.37], [4.69, 12.6, 18.91], [3.01, 8.9, 19.01], [1.96, 11.51, 20.12], [0.23, 7.75, 20.25], [3.67, 12.5, 20.79], [3.73, 8.87, 20.77], [4.56, 10.51, 21.05], [2.77, 14.38, 20.95], [2.13, 9.16, 21.94], [0.31, 12.99, 21.83], [1.2, 11.14, 22.33], [1.12, 14.67, 22.0], [4.66, 8.25, 22.55], [2.89, 12.09, 22.71], [1.88, 0.03, 23.73], [0.57, 11.78, 24.34], [3.77, 12.1, 24.56], [3.5, 8.08, 24.18], [3.9, 14.14, 24.47], [3.47, 10.06, 24.46], [4.89, 13.42, 39.44], [5.09, 1.03, 39.43], [1.03, 14.66, 37.22], [3.59, 14.66, 36.41], [2.33, 13.42, 34.86], [4.88, 13.42, 33.99], [1.07, 12.18, 31.82], [1.03, 14.66, 31.82], [5.1, 1.03, 29.62], [4.93, 13.42, 28.72], [1.1, 14.73, 27.11], [1.08, 12.15, 26.45], [5.05, 3.51, 39.44], [5.0, 5.99, 39.43], [1.2, 4.75, 37.22], [3.75, 4.75, 36.41], [2.49, 3.51, 34.86], [5.04, 3.51, 33.99], [1.24, 2.27, 31.82], [1.19, 4.75, 31.82], [4.99, 5.97, 29.66], [5.03, 3.49, 28.77], [1.11, 4.79, 27.26], [1.41, 2.44, 26.23], [2.54, 1.03, 39.44], [2.49, 3.51, 39.43], [3.79, 2.27, 37.22], [1.24, 2.27, 36.41], [5.08, 1.03, 34.86], [2.53, 1.03, 33.99], [3.59, 14.66, 31.82], [3.79, 2.27, 31.82], [2.47, 3.51, 29.65], [2.57, 1.06, 28.7], [3.94, 2.2, 27.13], [3.67, 14.57, 26.51], [4.97, 8.46, 39.44], [4.92, 10.94, 39.43], [1.11, 9.7, 37.22], [3.67, 9.7, 36.41], [2.41, 8.47, 34.86], [4.96, 8.47, 33.99], [1.15, 7.23, 31.82], [1.11, 9.7, 31.82], [4.93, 10.94, 29.63], [4.93, 8.43, 28.75], [1.09, 9.62, 27.19], [0.89, 7.15, 26.19], [2.46, 5.98, 39.44], [2.41, 8.46, 39.43], [3.71, 7.22, 37.22], [1.15, 7.23, 36.41], [5.0, 5.99, 34.86], [2.45, 5.99, 33.99], [3.75, 4.75, 31.82], [3.71, 7.23, 31.82], [2.39, 8.47, 29.65], [2.41, 6.0, 28.81], [3.5, 7.3, 27.2], [3.67, 4.77, 26.57], [2.38, 10.94, 39.44], [2.33, 13.42, 39.43], [3.63, 12.18, 37.22], [1.07, 12.18, 36.41], [4.92, 10.95, 34.86], [2.37, 10.95, 33.99], [3.67, 9.71, 31.82], [3.63, 12.18, 31.82], [2.36, 13.43, 29.63], [2.37, 10.95, 28.75], [3.65, 12.17, 27.18], [3.65, 9.75, 26.56]], "largest_force_eV_per_A": 0.071}, "notes_on_the_results": {"warnings": ["Alone, the slab of ZrSi₂ has rearranged, moving an atom of Si by 1.6 Å. Its bare levels are that slab's, and the work is measured against it.", "The joined cell is the search's own, and wasn't started again from the lower bare film, so it may not be the lowest. A lower one would have a higher work, and could have another line-up and dipole.", "The comparison with measurements had each search's own bare slabs and joined cell, so it doesn't test a work that is found this way."]}, "run_times": ["structure search with the learned potential PET-MAD and D3 (192 atoms): 504 s on 16 vCPUs (AMD EPYC).", "r²SCAN+rVV10 potentials and edges of a bulk crystal in our DFT code (12 atoms): 5 s on 16 vCPUs (AMD EPYC).", "HSE06 band edges of a bulk crystal in our DFT code (12 atoms): 11 s on 16 vCPUs (AMD EPYC).", "r²SCAN+rVV10 relaxation of a slab in our DFT code, 7 runs (72 to 192 atoms): 83 to 1,020 s each on 16 vCPUs (AMD EPYC).", "r²SCAN+rVV10 single point of a slab in our DFT code, 7 runs (72 to 192 atoms): 45 to 268 s each on 16 vCPUs (AMD EPYC, Intel Xeon).", "r²SCAN+rVV10 relaxation of the film that starts from the table's slab in our DFT code (72 atoms): 126 s on 16 vCPUs (Intel Xeon).", "r²SCAN+rVV10 single point of the film that starts from the table's slab in our DFT code (72 atoms): 113 s on 16 vCPUs (Intel Xeon).", "HSE06 band edges of ScTaO₄, at listed points and over the zone, in our DFT code (12 atoms): 17 s on 16 vCPUs (AMD EPYC)."]}